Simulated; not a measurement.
{"formula": "Y2Pt4InSn3", "space_group": "P-4m2", "property": "plasma frequency and Fermi velocity", "method": {"name": "r²SCAN", "program": "The DFT code and BoltzTraP2 26.3.1", "known_error": "In our tests on 28 metals, its plasma frequencies missed the measured ones by 13% in the median and were mostly too high, most of all in the magnets Fe and FeSn, at 1.7 and 2.6 times the measured."}, "notes": ["BoltzTraP2 interpolated the bands from 594 irreducible k-points. The sums over the Fermi surface are at 300 K, without spin–orbit coupling. The plasma frequency is Drude's, unscreened. All electrons are taken to have one mean free path λ, which isn't calculated. Correlations that make electrons heavier are left out."], "values": {"plasma_frequency_eV": 4.72, "rms_fermi_velocity_1e5_m_per_s": 6.22, "resistivity_times_mean_free_path_1e-16_ohm_m2": 14.3, "lowest_plasma_frequency_eV": 3.92, "highest_plasma_frequency_eV": 5.08, "resistivity_times_mean_free_path_along_best_axis_1e-16_ohm_m2": 12.4, "resistivity_times_mean_free_path_along_worst_axis_1e-16_ohm_m2": 20.6}, "structure": {"cell": {"a": 4.449, "c": 10.956}, "sites": [["Y", "2g", 0, 0.5, 0.24], ["Pt", "1a", 0, 0, 0], ["Pt", "1b", 0.5, 0.5, 0], ["Pt", "2g", 0, 0.5, 0.6377], ["In", "1c", 0.5, 0.5, 0.5], ["Sn", "1d", 0, 0, 0.5], ["Sn", "2g", 0, 0.5, 0.87]], "relaxed_in": "r²SCAN", "starting_structure": "a guess, made by putting other elements into a known structure and scaling its cell"}, "ground_state": {"method": "r²SCAN", "program": "dft", "energy_above_hull_meV_per_atom": 119, "magnetic_order": "none"}, "notes_on_the_results": {"notes": ["The plasma frequency is 5.08 eV in the ab plane and 3.92 along c, with a root mean square of 4.72. On their own k-mesh, these sums have 0.48 states per eV and atom at the Fermi level.", "The resistivity times λ is 12.4 × 10⁻¹⁶ Ω m² in the ab plane and 20.6 along c, with a harmonic mean of 14.3."]}, "run_times": {"this_property": ["r²SCAN single point with band energies (10 atoms, 196 k-points, bands at 50 k-points): 26 s on 4 vCPUs (AMD EPYC).", "r²SCAN single point with band energies, 6 runs (10 atoms, 196 k-points): from 11 s (bands at 105 k-points) to 33 s (bands at 320 k-points) on 16 vCPUs (AMD EPYC), summing to 2.5 min.", "BoltzTraP2, band interpolation and Boltzmann transport, 4 runs (10 atoms, 7 bands): from 6 s (50 irreducible k-points) to 8 s (594 irreducible k-points) on 4 vCPUs (AMD EPYC), summing to 26 s.", "Together these used 43 vCPU-minutes."]}}